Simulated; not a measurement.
{"property": "segregation of a dopant, solute or vacancy to a planar fault", "host": "Nb", "host_structure": "bcc", "fault": "top of the slip by 1/2[1 -1 1] on (1 1 0)", "guest": "Ag on a site of Nb", "series": ["Guests on sites of Nb at the top of the slip by 1/2[1 -1 1] on (1 1 0) in bcc Nb"], "definition": "A segregation energy is that of the cell with the guest at a site, less that with it at the reference, 10.6 Å from the fault's middle. A negative one means that the fault binds the guest. The crystal has slipped by 0.50 of the vector, where its energy is highest, so a negative one lowers the barrier to slip.", "method": "r²SCAN, with plane waves and PAW, in a fixed periodic cell of 108 sites, in which the faults lie 21 Å apart and the guest 9.3 Å from its images. The learned potential PET-MAD, which knows no charge, relaxed 15 starts, with the guest or its neighbours pushed off each site. r²SCAN relaxed every atom, from each ideal site, keeping each start's symmetry, with each atomic plane's centre held sideways. The plane waves faded out smoothly about a cutoff of 420 eV, with Gaussian smearing of 0.2 eV, and energies are taken to zero width. It was relaxed on 4×3×1 k-points, and its energy is on 7×6×2 (generalised). The DFT code's search for lower electronic states ran on each final structure, on the coarser mesh, and included magnetic ones. PBEsol and RPBE repeated the main sites as single points on r²SCAN's structures, at 330 and 330 eV. The structures were scaled by 0.991 for PBEsol and 1.008 for RPBE, which brings the pure host to that functional's own volume. There is no spin–orbit coupling, and no vibration or temperature. Neighbours are listed out to 3.49 Å, or to 1.22 times the nearest one's distance if that is more.", "known_errors": "These segregation energies haven't been checked against measurements. Wider or longer cells, or denser k-meshes, moved the energies of ten substitutional solutes in nonmagnetic elemental metals by 0.005 eV (5%) on average, and at most by 0.02. Larger cells weren't tried in compounds. A search with three times the starts and no symmetry changed one of 13 cases drawn at random, none of them an interstitial, by over 0.01 eV. That was Ni in TiN, by 0.06, which can leave its site in several directions. A metal's expansion is an estimate, corrected by the finer mesh's stress and a guessed stiffness, and can differ by 0.05 Å from its relaxed structure's.", "segregation_energy_on_the_site_nearest_the_fault's_middle_eV": {"r2SCAN": 0.111, "PBEsol": 0.107, "RPBE": 0.081}, "agreement": "The methods agree on the sign. They span 0.03, or 30% of their mean size.", "lowest_site_near_the_fault": {"height_ang": -5.91, "segregation_energy_eV": {"r2SCAN": 0.074, "PBEsol": 0.08, "RPBE": 0.071}}, "sites": [{"height_ang": -1.25, "segregation_energy_eV": {"r2SCAN": 0.111, "PBEsol": 0.107, "RPBE": 0.081}, "r2SCAN": {"without_the_guest": {"neighbours_ang": "4 Nb at 2.861, 2 Nb at 2.868, 2 Nb at 2.882, 2 Nb at 3.304, 2 Nb at 3.310", "bader_charge_e": -0.02}, "neighbours_ang": "2 Nb at 2.840, 1 Nb at 2.896, 1 Nb at 2.909, 3 Nb at 2.925, 1 Nb at 2.928, 1 Nb at 3.228, 1 Nb at 3.240, 2 Nb at 3.247", "move_off_the_site_ang": 0.11, "bader_charge_e": -1.05, "segregation_on_the_coarser_mesh_eV": 0.106}}, {"height_ang": -3.6, "segregation_energy_eV": {"r2SCAN": 0.172, "PBEsol": 0.174, "RPBE": 0.155}, "r2SCAN": {"without_the_guest": {"neighbours_ang": "2 Nb at 2.846, 4 Nb at 2.861, 2 Nb at 2.868, 2 Nb at 3.291, 2 Nb at 3.304, 2 Nb at 3.310", "bader_charge_e": 0.02}, "neighbours_ang": "2 Nb at 2.896, 2 Nb at 2.902, 2 Nb at 2.910, 2 Nb at 2.922, 1 Nb at 3.274, 2 Nb at 3.281, 2 Nb at 3.292, 1 Nb at 3.297", "move_off_the_site_ang": 0.01, "bader_charge_e": -1.06, "segregation_on_the_coarser_mesh_eV": 0.17}}, {"height_ang": -5.91, "segregation_energy_eV": {"r2SCAN": 0.074, "PBEsol": 0.08, "RPBE": 0.071}, "r2SCAN": {"without_the_guest": {"neighbours_ang": "2 Nb at 2.846, 6 Nb at 2.862, 2 Nb at 3.291, 4 Nb at 3.305", "bader_charge_e": 0.01}, "neighbours_ang": "2 Nb at 2.902, 4 Nb at 2.908, 2 Nb at 2.912, 3 Nb at 3.287, 2 Nb at 3.295, 1 Nb at 3.302", "move_off_the_site_ang": 0.02, "bader_charge_e": -1.09, "segregation_on_the_coarser_mesh_eV": 0.065}}, {"height_ang": -8.25, "segregation_energy_eV": {"r2SCAN": 0.001}, "r2SCAN": {"without_the_guest": {"neighbours_ang": "8 Nb at 2.862, 6 Nb at 3.305", "bader_charge_e": 0.0}, "neighbours_ang": "8 Nb at 2.913, 4 Nb at 3.293, 2 Nb at 3.295", "move_off_the_site_ang": 0.0, "bader_charge_e": -1.09, "segregation_on_the_coarser_mesh_eV": 0.004}}, {"height_ang": -10.59, "role": "the reference", "stands_at_eV": 0.0, "r2SCAN": {"without_the_guest": {"neighbours_ang": "8 Nb at 2.861, 6 Nb at 3.304", "bader_charge_e": 0.0}, "neighbours_ang": "4 Nb at 2.911, 4 Nb at 2.914, 6 Nb at 3.291", "move_off_the_site_ang": 0.0, "bader_charge_e": -1.09}}], "change_in_the_fault's_energy_for_each_percent_of_those_sites_mJ_per_m2": {"about": "It's an estimate for dilute guests spread at random, with no segregation. One part sums the energies on the 6 atomic planes of Nb nearest the fault, and is uncertain by about 0.6, from the reference alone. The other is from the fault's own stress, as each per cent changes the lattice by −0.021%, taken as alike along all axes.", "r2SCAN": 14.4, "its_parts": {"from_the_sites": 14.8, "from_the_lattice": -0.4}}, "relaxation_volume_at_the_reference_from_the_cell's_pressure_r2SCAN_ang3": -1.1, "clean_fault_r2SCAN": {"energy_mJ_per_m2": 670, "expansion_along_the_normal_ang": 0.15, "volume_for_each_site_ang3": 18.16}, "perfect_crystal_r2SCAN": {"space_group": "Im-3m (229)", "unstrained_cell_to_which_the_indices_refer": {"a_ang": 3.304, "b_ang": 3.304, "c_ang": 3.304, "alpha": 90.0, "beta": 90.0, "gamma": 90.0}, "bulk_modulus_at_fixed_shape_and_sites_GPa": 174}, "structures_r2SCAN": {"about": "The atoms are those nearest the guest, in Å from it, with z along the fault's normal.", "cell_ang": [[7.629, -5.395, 0.0], [1.907, 10.79, 0.0], [-1.431, 0.0, 21.181]], "at_a_height_of_-1.25_ang": ["Ag 0.000 0.000 0.000", "Nb -1.002 -1.345 -2.290", "Nb 0.998 1.361 -2.286", "Nb 0.934 -2.738 0.129", "Nb -0.931 2.753 0.139", "Nb 1.412 0.048 2.559", "Nb -1.414 -0.021 2.562", "Nb -2.925 0.063 0.092", "Nb 2.926 -0.058 0.086", "Nb -1.904 -2.605 0.107", "Nb 1.899 2.622 0.111", "Nb -1.912 1.367 -2.238", "Nb 1.920 -1.359 -2.239", "Nb -0.483 -2.724 2.641", "Nb 0.478 2.740 2.646", "Nb 2.368 -2.663 2.603", "Nb -2.378 2.680 2.607", "Nb 0.001 0.005 -4.554", "Nb -0.009 -4.026 -2.204", "Nb 0.003 4.046 -2.204", "Nb 3.830 1.345 -2.237", "Nb -3.840 -1.330 -2.234", "Nb -3.811 2.703 0.114", "Nb -4.268 -0.001 2.613", "Nb -3.328 -2.725 2.610", "Nb 3.337 2.737 2.612", "Nb 0.476 -1.324 4.939", "Nb -0.488 1.343 4.941"], "at_the_reference": ["Ag 0.000 0.000 0.000", "Nb 0.971 1.370 -2.375", "Nb -0.971 -1.370 2.375", "Nb -0.966 2.748 0.000", "Nb 0.966 -2.748 0.000", "Nb 0.976 1.370 2.379", "Nb 2.914 0.001 -0.001", "Nb -0.976 -1.370 -2.379", "Nb -2.914 -0.001 0.001", "Nb -1.898 1.346 2.325", "Nb 1.898 -1.346 -2.325", "Nb -1.900 1.345 -2.328", "Nb 1.902 2.687 -0.001", "Nb -1.902 -2.687 0.001", "Nb 1.900 -1.345 2.328", "Nb -0.003 4.042 2.332", "Nb -0.002 4.039 -2.336", "Nb 3.811 1.343 2.333", "Nb -3.811 -1.343 -2.333", "Nb 0.002 -4.039 2.336", "Nb 0.003 -4.042 -2.332", "Nb 3.813 1.344 -2.334", "Nb -3.813 -1.344 2.334", "Nb 0.001 0.000 -4.670", "Nb -0.001 0.000 4.670", "Nb 3.815 -2.697 0.000"]}, "run_times": ["r²SCAN relaxation of the perfect crystal, in the DFT code (1 atoms): 10 s on 8 vCPUs (AMD EPYC).", "r²SCAN single points of the perfect crystal, in the DFT code (9 atoms): 92 s on 8 vCPUs (AMD EPYC).", "r²SCAN relaxations and single points along a slip, in the DFT code (9 atoms): 544 s on 16 vCPUs (AMD EPYC).", "a search of a guest's sites and forms on the learned potential PET-MAD (108 atoms): 30 s on 16 vCPUs (AMD EPYC).", "r²SCAN runs of the wide cell without a guest, in the DFT code, 2 runs (108 atoms): 327 to 439 s each on 16 vCPUs (AMD EPYC).", "r²SCAN relaxation and single point of a guest at one site, in the DFT code, 5 runs (108 atoms): 1,598 to 3,836 s each on 16 vCPUs (AMD EPYC, Intel Xeon, Intel Xeon 6975P-C).", "PBEsol search for the perfect crystal's volume, in the DFT code (1 atoms): 4 s on 8 vCPUs (AMD EPYC).", "PBEsol single points on r²SCAN's structures, in the DFT code, 4 runs (108 atoms): 500 to 650 s each on 16 vCPUs (AMD EPYC 9755, Intel Xeon 6975P-C).", "RPBE search for the perfect crystal's volume, in the DFT code (1 atoms): 4 s on 8 vCPUs (AMD EPYC).", "RPBE single points on r²SCAN's structures, in the DFT code, 4 runs (108 atoms): 547 to 730 s each on 16 vCPUs (Intel Xeon 6975P-C)."]}